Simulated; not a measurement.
{"material": "P6₃/mmc MoTe₂(0001) on Pnma PbCl₂(101)", "family": "junctions of semiconductors and insulators", "design": {"substrate": "PbCl2", "film": "MoTe2", "fit": 1}, "method": "One abrupt interface between two stoichiometric slabs in vacuum, at 0 K, with the film strained to the substrate. Indices are on the axes of each space group's standard setting. Each crystal was relaxed beforehand in r²SCAN+rVV10 in VASP. The learned potential PET-MAD ranked its faces and endings, and with D3 chose the arrangement, and but for magnetic metals and some other magnets set the film's thinning and inner displacements and each slab's far face, which DFT holds as they are. r²SCAN+rVV10 in our DFT code (PAW, 480 eV, dipole correction) relaxed up to 6 Å on each side of the interface, and the same atoms of each slab alone, for up to three pairs of endings. The values are those of the pair with the highest work of separation less the cost of its two cuts, which is the potential's less what the bare slabs gain in DFT. Band edges are those of the unstrained bulk crystals in HSE06, plus any spin–orbit shift, lined up by the atoms' potentials in each slab's middle, and followed to the interface along any field there. The spin–orbit shifts of PbCl₂ are HSE06's own, on that build. They're how far the whole zone's edges move, against the mean potential, when the coupling is turned on. The spin–orbit shifts of MoTe₂ are from r²SCAN in VASP.", "check_against_measurements": {"summary": "The valence offsets were compared with published measurements on 103 pairs, whatever face was measured, and the conduction offsets on 40, many of them derived from measured gaps. They were 0.91 and 0.93 eV off (root mean square). Half of the valence offsets were within 0.38 eV, but 19 missed by over 1 eV, and the worst by 3.9 eV. Sorted afterwards, those with a face that is said to be made neutral by a partly filled plane, or with a warning of a field, did no better than predicting no change, and those with a gap of over 6 eV were about 1.2 eV off. The work and the dipole are unchecked. About a fifth of the library was added after this comparison: most of its magnets, ordered alloys and semimetals, every crystal of over 24 atoms, and those with Pr, Nd or a noble gas.", "properties": {"valence offset": {"bar": "missed, with a mean error in a change of 0.92 eV, against a bar of 0.35 and 1.76 for predicting no change", "least_change_taken_as_resolved": "0.95 eV"}, "conduction offset": {"bar": "missed, with a mean error in a change of 0.70 eV, against a bar of 0.35 and 1.42 for predicting no change", "least_change_taken_as_resolved": "0.95 eV"}}}, "warnings": ["Nothing tests how far the two crystals would react in time, or whether this interface could be grown. Other faces, endings or oxygen contents can give very different values."], "caution": "Some of these results are doubtful; see the notes after them.", "substrate": {"formula": "PbCl2", "space_group": "Pnma", "lattice_lengths_A": [7.567, 4.524, 9.055], "face": "(101)", "cells_in_the_ending": 1, "outer_planes_before_relaxing": "Cl, Pb at 0.6 Å, Cl at 0.9 Å, PbCl₂ at 1.6 Å", "on_the_relaxed_bare_face": "each element's outermost atom lies at a depth of 0.0 Å for Cl and 0.9 Å for Pb", "hse06_gap_eV": 4.14, "r2scan_rvv10_gap_without_spin_orbit_coupling_eV": 4.26, "spin_orbit_coupling_included": true, "bare_ionisation_energy_eV": 7.7, "bare_electron_affinity_eV": 3.56}, "film": {"formula": "MoTe2", "space_group": "P6_3/mmc", "lattice_lengths_A": [3.546, 3.546, 14.239], "face": "(0001)", "cells_in_the_ending": 1, "outer_planes_before_relaxing": "Te, Mo at 1.8 Å", "on_the_relaxed_bare_face": "each element's outermost atom lies at a depth of 0.0 Å for Te and 1.8 Å for Mo", "note": "The lattice lengths are the unstrained crystal's, and the bare levels the strained film's.", "hse06_gap_eV": 1.19, "r2scan_rvv10_gap_without_spin_orbit_coupling_eV": 0.9, "spin_orbit_coupling_included": true, "bare_ionisation_energy_eV": 5.08, "bare_electron_affinity_eV": 3.89}, "fit": "10 cells of MoTe₂(0001) on 2 of PbCl₂(101), with [5-4-10] along [010], in 106.8 Å² and 216 atoms; the film is strained by +2.9% and −4.7% in the plane and +1.3% along its normal", "values": {"valence_offset_eV": 2.31, "conduction_offset_eV": -0.64, "work_of_separation_J_per_m2": 0.26, "shortest_distance_across_A": 3.42, "interface_dipole_eV": -0.31, "alignment": "straddling (type I), with the lower conduction edge in MoTe₂ and the higher valence edge in MoTe₂"}, "standard_errors": {}, "definitions": {"valence_offset_eV": "The film's valence edge less the substrate's.", "conduction_offset_eV": "The film's conduction edge less the substrate's.", "work_of_separation_J_per_m2": "The energy to part the interface into two relaxed slabs, with the film still strained.", "shortest_distance_across_A": "The shortest distance between an atom of the substrate and one of the film.", "interface_dipole_eV": "How far joining raises the film's levels against the substrate's, from where a common vacuum level puts them."}, "search": ["the learned potential PET-MAD, with D3's dispersion, relaxed 32 placings, and has a work of separation of 0.27 J/m² for this one", "PbCl₂ ends, before relaxing and in one cell of its face, in Cl, Pb at 0.6 Å, Cl at 0.9 Å, PbCl₂ at 1.6 Å", "MoTe₂ ends, before relaxing and in one cell of its face, in Te, Mo at 1.8 Å"], "other_endings": [], "bonding": "shortest distance across 3.42 Å (Te–Cl, the film's atom first); contacts within 1.17 times their covalent radii and 0.7 Å of both atoms' shortest: none", "structure": {"cell_A": [[-9.048, 0.0, 0.0], [-4.524, -11.8, 0.0], [0.0, 0.0, 64.0]], "symbols": "Cl Pb Cl Cl Pb Cl Cl Pb Cl Cl Pb Cl Cl Pb Cl Cl Pb Cl Cl Pb Cl Cl Pb Cl Cl Pb Cl Cl Pb Cl Cl Pb Cl Cl Pb Cl Cl Pb Cl Cl Pb Cl Cl Pb Cl Cl Pb Cl Cl Pb Cl Cl Pb Cl Cl Pb Cl Cl Pb Cl Cl Pb Cl Cl Pb Cl Cl Pb Cl Cl Pb Cl Cl Pb Cl Cl Pb Cl Cl Pb Cl Cl Pb Cl Cl Pb Cl Cl Pb Cl Cl Pb Cl Cl Pb Cl Te Mo Te Te Mo Te Te Mo Te Te Mo Te Te Mo Te Te Mo Te Te Mo Te Te Mo Te Te Mo Te Te Mo Te Te Mo Te Te Mo Te Te Mo Te Te Mo Te Te Mo Te Te Mo Te Te Mo Te Te Mo Te Te Mo Te Te Mo Te Te Mo Te Te Mo Te Te Mo Te Te Mo Te Te Mo Te Te Mo Te Te Mo Te Te Mo Te Te Mo Te Te Mo Te Te Mo Te Te Mo Te Te Mo Te Te Mo Te Te Mo Te Te Mo Te Te Mo Te Te Mo Te Te Mo Te Te Mo Te", "substrate_atoms": 96, "positions_from_the_learned_potential_A": [[-7.92, -7.4, 6.71], [-5.68, -2.44, 7.56], [-7.92, -0.76, 7.32], [-5.66, -9.97, 8.33], [-5.66, -7.24, 8.35], [-7.92, -4.21, 8.49], [-5.66, -1.75, 10.11], [-7.92, -10.73, 10.08], [-7.92, -7.97, 10.44], [-5.66, -5.31, 10.96], [-7.92, -3.66, 11.33], [-5.66, -10.24, 11.88], [-7.92, -0.88, 12.62], [-5.66, -7.51, 13.19], [-7.92, -5.74, 13.49], [-5.66, -3.12, 14.07], [-5.66, -0.27, 14.31], [-7.92, -9.23, 14.32], [-5.66, -6.76, 15.95], [-7.92, -3.92, 15.95], [-7.92, -1.07, 16.2], [-5.66, -10.25, 16.78], [-7.92, -8.48, 17.08], [-5.66, -3.31, 17.65], [-7.92, -5.73, 18.43], [-5.66, -0.57, 19.0], [-7.92, -10.59, 19.3], [-5.66, -7.97, 19.87], [-5.66, -5.12, 20.12], [-7.92, -2.28, 20.12], [-5.66, -11.62, 21.76], [-7.92, -8.78, 21.76], [-7.92, -5.93, 22.01], [-5.66, -3.3, 22.58], [-7.92, -1.53, 22.88], [-5.66, -8.16, 23.45], [-7.91, -10.59, 24.21], [-5.66, -5.41, 24.74], [-7.92, -3.74, 25.15], [-5.66, -1.05, 25.58], [-5.65, -10.03, 25.97], [-7.92, -7.28, 25.97], [-5.61, -4.83, 27.66], [-7.89, -1.73, 27.57], [-7.87, -10.86, 27.71], [-5.72, -8.3, 28.74], [-7.97, -6.57, 28.56], [-5.59, -1.4, 29.19], [-3.39, -7.4, 6.71], [-1.15, -2.44, 7.56], [-3.4, -0.76, 7.32], [-10.18, -9.97, 8.33], [-10.18, -7.24, 8.35], [-3.39, -4.21, 8.49], [-1.13, -1.75, 10.11], [-12.45, -10.73, 10.08], [-3.39, -7.97, 10.44], [-10.18, -5.31, 10.96], [-3.4, -3.66, 11.33], [-10.18, -10.24, 11.88], [-3.39, -0.88, 12.62], [-10.18, -7.51, 13.19], [-3.39, -5.74, 13.49], [-10.18, -3.12, 14.07], [-1.13, -0.27, 14.31], [-12.44, -9.23, 14.32], [-10.18, -6.76, 15.95], [-3.39, -3.92, 15.95], [-3.39, -1.07, 16.2], [-10.18, -10.25, 16.78], [-3.39, -8.48, 17.08], [-10.18, -3.31, 17.65], [-3.39, -5.73, 18.43], [-1.13, -0.57, 19.0], [-12.44, -10.59, 19.3], [-10.18, -7.97, 19.87], [-10.18, -5.12, 20.12], [-3.39, -2.28, 20.12], [-10.18, -11.62, 21.76], [-3.39, -8.78, 21.76], [-3.39, -5.93, 22.01], [-10.18, -3.3, 22.58], [-3.39, -1.53, 22.88], [-10.18, -8.16, 23.45], [-12.43, -10.58, 24.21], [-10.18, -5.4, 24.73], [-3.39, -3.74, 25.11], [-1.09, -1.05, 25.6], [-10.16, -10.04, 25.97], [-3.42, -7.31, 25.99], [-10.24, -4.86, 27.62], [-3.37, -1.78, 27.55], [-12.45, -10.82, 27.75], [-10.16, -8.34, 28.7], [-3.43, -6.61, 28.57], [-1.13, -1.62, 29.23], [-2.53, -3.12, 57.29], [-3.73, -4.73, 55.49], [-2.53, -3.12, 53.68], [-3.7, -4.78, 50.18], [-2.5, -3.18, 48.37], [-3.7, -4.78, 46.56], [-2.5, -3.18, 42.97], [-3.7, -4.78, 41.16], [-2.5, -3.18, 39.35], [-3.66, -4.86, 35.84], [-2.46, -3.25, 34.03], [-3.66, -4.85, 32.23], [-5.24, -0.76, 57.29], [-6.44, -2.37, 55.49], [-5.24, -0.76, 53.68], [-6.42, -2.42, 50.18], [-5.22, -0.82, 48.37], [-6.42, -2.42, 46.56], [-5.22, -0.82, 42.97], [-6.42, -2.42, 41.16], [-5.22, -0.82, 39.35], [-6.37, -2.51, 35.84], [-5.18, -0.9, 34.03], [-6.39, -2.52, 32.26], [-8.41, -1.94, 57.29], [-9.61, -3.55, 55.49], [-8.41, -1.94, 53.68], [-9.58, -3.6, 50.18], [-8.38, -2.0, 48.37], [-9.58, -3.6, 46.56], [-8.38, -2.0, 42.97], [-9.58, -3.6, 41.16], [-8.38, -2.0, 39.35], [-9.55, -3.68, 35.85], [-8.35, -2.08, 34.05], [-9.53, -3.68, 32.24], [-9.31, -9.02, 57.29], [-10.51, -10.63, 55.49], [-9.32, -9.02, 53.68], [-10.49, -10.68, 50.18], [-9.29, -9.08, 48.37], [-10.49, -10.68, 46.56], [-9.29, -9.08, 42.97], [-10.49, -10.68, 41.16], [-9.29, -9.08, 39.35], [-10.44, -10.76, 35.84], [-9.25, -9.16, 34.03], [-10.44, -10.77, 32.22], [-12.48, -10.2, 57.29], [-0.11, -0.01, 55.49], [-12.48, -10.2, 53.68], [-0.08, -0.06, 50.18], [-12.46, -10.26, 48.37], [-0.08, -0.06, 46.56], [-12.46, -10.26, 42.97], [-0.08, -0.06, 41.16], [-12.46, -10.26, 39.35], [-9.09, -0.13, 35.84], [-12.4, -10.33, 34.04], [-9.07, -0.14, 32.23], [-6.6, -11.38, 57.29], [-3.28, -1.19, 55.49], [-6.6, -11.38, 53.68], [-3.25, -1.24, 50.18], [-6.58, -11.44, 48.37], [-3.25, -1.24, 46.56], [-6.57, -11.44, 42.97], [-3.25, -1.24, 41.16], [-6.57, -11.44, 39.35], [-3.2, -1.32, 35.84], [-6.53, -11.52, 34.03], [-3.21, -1.32, 32.22], [-2.98, -6.66, 57.29], [-4.18, -8.27, 55.49], [-2.98, -6.66, 53.68], [-4.15, -8.32, 50.18], [-2.96, -6.72, 48.37], [-4.15, -8.32, 46.56], [-2.96, -6.72, 42.97], [-4.15, -8.32, 41.16], [-2.96, -6.72, 39.35], [-4.12, -8.4, 35.83], [-2.92, -6.79, 34.03], [-4.1, -8.41, 32.22], [-6.15, -7.84, 57.29], [-7.35, -9.45, 55.49], [-6.15, -7.84, 53.68], [-7.32, -9.5, 50.18], [-6.12, -7.9, 48.37], [-7.32, -9.5, 46.56], [-6.12, -7.9, 42.97], [-7.32, -9.5, 41.16], [-6.12, -7.9, 39.35], [-7.28, -9.58, 35.83], [-6.08, -7.98, 34.02], [-7.28, -9.59, 32.21], [-5.69, -4.3, 57.29], [-6.9, -5.91, 55.49], [-5.7, -4.3, 53.68], [-6.87, -5.96, 50.18], [-5.67, -4.36, 48.37], [-6.87, -5.96, 46.56], [-5.67, -4.36, 42.97], [-6.87, -5.96, 41.16], [-5.67, -4.36, 39.35], [-6.82, -6.05, 35.84], [-5.63, -4.44, 34.04], [-6.83, -6.04, 32.23], [-8.86, -5.48, 57.29], [-10.06, -7.09, 55.49], [-8.86, -5.48, 53.68], [-10.04, -7.14, 50.18], [-8.84, -5.54, 48.37], [-10.03, -7.14, 46.56], [-8.84, -5.54, 42.97], [-10.04, -7.14, 41.16], [-8.84, -5.54, 39.35], [-10.0, -7.23, 35.83], [-8.8, -5.61, 34.04], [-9.99, -7.22, 32.23]], "relaxed_positions_A": [[-7.92, -7.4, 6.71], [-5.68, -2.44, 7.56], [-7.92, -0.76, 7.32], [-5.66, -9.97, 8.33], [-5.66, -7.24, 8.35], [-7.92, -4.21, 8.49], [-5.66, -1.75, 10.11], [-7.92, -10.73, 10.08], [-7.92, -7.97, 10.44], [-5.66, -5.31, 10.96], [-7.92, -3.66, 11.33], [-5.66, -10.24, 11.88], [-7.92, -0.88, 12.62], [-5.66, -7.51, 13.19], [-7.92, -5.74, 13.49], [-5.66, -3.12, 14.07], [-5.66, -0.27, 14.31], [-7.92, -9.23, 14.32], [-5.66, -6.76, 15.95], [-7.92, -3.92, 15.95], [-7.92, -1.07, 16.2], [-5.66, -10.25, 16.78], [-7.92, -8.48, 17.08], [-5.66, -3.31, 17.65], [-7.92, -5.73, 18.43], [-5.66, -0.57, 19.0], [-7.92, -10.59, 19.3], [-5.66, -7.97, 19.87], [-5.66, -5.12, 20.12], [-7.92, -2.28, 20.12], [-5.66, -11.62, 21.76], [-7.92, -8.78, 21.76], [-7.92, -5.93, 22.01], [-5.66, -3.3, 22.58], [-7.92, -1.53, 22.88], [-5.66, -8.16, 23.45], [-7.91, -10.58, 24.19], [-5.66, -5.43, 24.79], [-7.92, -3.75, 25.14], [-5.66, -1.05, 25.53], [-5.65, -10.03, 25.97], [-7.92, -7.27, 25.97], [-5.61, -4.83, 27.66], [-7.88, -1.73, 27.55], [-7.87, -10.85, 27.68], [-5.74, -8.29, 28.7], [-7.96, -6.58, 28.6], [-5.59, -1.36, 29.13], [-3.39, -7.4, 6.71], [-1.15, -2.44, 7.56], [-3.4, -0.76, 7.32], [-10.18, -9.97, 8.33], [-10.18, -7.24, 8.35], [-3.39, -4.21, 8.49], [-1.13, -1.75, 10.11], [-12.45, -10.73, 10.08], [-3.39, -7.97, 10.44], [-10.18, -5.31, 10.96], [-3.4, -3.66, 11.33], [-10.18, -10.24, 11.88], [-3.39, -0.88, 12.62], [-10.18, -7.51, 13.19], [-3.39, -5.74, 13.49], [-10.18, -3.12, 14.07], [-1.13, -0.27, 14.31], [-12.44, -9.23, 14.32], [-10.18, -6.76, 15.95], [-3.39, -3.92, 15.95], [-3.39, -1.07, 16.2], [-10.18, -10.25, 16.78], [-3.39, -8.48, 17.08], [-10.18, -3.31, 17.65], [-3.39, -5.73, 18.43], [-1.13, -0.57, 19.0], [-12.44, -10.59, 19.3], [-10.18, -7.97, 19.87], [-10.18, -5.12, 20.12], [-3.39, -2.28, 20.12], [-10.18, -11.62, 21.76], [-3.39, -8.78, 21.76], [-3.39, -5.93, 22.01], [-10.18, -3.3, 22.58], [-3.39, -1.53, 22.88], [-10.18, -8.16, 23.45], [-12.43, -10.57, 24.19], [-10.18, -5.43, 24.77], [-3.4, -3.74, 25.09], [-1.1, -1.04, 25.55], [-10.17, -10.05, 25.98], [-3.42, -7.31, 26.0], [-10.26, -4.87, 27.62], [-3.36, -1.78, 27.54], [-12.47, -10.82, 27.72], [-10.15, -8.36, 28.64], [-3.42, -6.64, 28.61], [-1.12, -1.61, 29.19], [-2.47, -3.19, 57.27], [-3.67, -4.79, 55.47], [-2.47, -3.19, 53.66], [-3.65, -4.85, 50.16], [-2.45, -3.24, 48.35], [-3.65, -4.85, 46.54], [-2.45, -3.24, 42.95], [-3.65, -4.84, 41.14], [-2.45, -3.24, 39.33], [-3.66, -4.86, 35.82], [-2.46, -3.25, 34.01], [-3.66, -4.86, 32.21], [-5.19, -0.83, 57.27], [-6.39, -2.43, 55.47], [-5.19, -0.83, 53.66], [-6.36, -2.49, 50.16], [-5.16, -0.88, 48.35], [-6.36, -2.49, 46.54], [-5.16, -0.88, 42.95], [-6.36, -2.48, 41.14], [-5.16, -0.88, 39.33], [-6.38, -2.5, 35.83], [-5.18, -0.89, 34.02], [-6.39, -2.51, 32.24], [-8.35, -2.01, 57.27], [-9.55, -3.61, 55.47], [-8.36, -2.01, 53.66], [-9.53, -3.67, 50.16], [-8.33, -2.06, 48.35], [-9.53, -3.67, 46.54], [-8.33, -2.06, 42.95], [-9.53, -3.66, 41.14], [-8.33, -2.06, 39.33], [-9.55, -3.68, 35.83], [-8.35, -2.07, 34.03], [-9.53, -3.69, 32.22], [-9.26, -9.09, 57.27], [-10.46, -10.69, 55.47], [-9.26, -9.09, 53.66], [-10.43, -10.75, 50.16], [-9.23, -9.14, 48.35], [-10.43, -10.75, 46.54], [-9.23, -9.14, 42.95], [-10.43, -10.74, 41.14], [-9.23, -9.14, 39.33], [-10.44, -10.76, 35.82], [-9.24, -9.16, 34.01], [-10.45, -10.76, 32.2], [-12.42, -10.27, 57.27], [-0.05, -0.07, 55.47], [-12.43, -10.27, 53.66], [-0.03, -0.13, 50.16], [-12.4, -10.32, 48.35], [-0.03, -0.13, 46.54], [-12.4, -10.32, 42.95], [-0.03, -0.12, 41.14], [-12.4, -10.32, 39.33], [-9.09, -0.13, 35.82], [-12.4, -10.33, 34.02], [-9.07, -0.13, 32.22], [-6.54, -11.45, 57.27], [-3.22, -1.25, 55.47], [-6.55, -11.45, 53.66], [-3.19, -1.31, 50.16], [-6.52, -11.5, 48.35], [-3.19, -1.31, 46.54], [-6.52, -11.5, 42.95], [-3.19, -1.3, 41.14], [-6.52, -11.5, 39.33], [-3.21, -1.32, 35.81], [-6.53, -11.51, 34.0], [-3.22, -1.31, 32.21], [-2.92, -6.73, 57.27], [-4.13, -8.33, 55.47], [-2.93, -6.73, 53.66], [-4.1, -8.39, 50.16], [-2.9, -6.78, 48.35], [-4.1, -8.39, 46.54], [-2.9, -6.78, 42.95], [-4.1, -8.38, 41.14], [-2.9, -6.78, 39.33], [-4.12, -8.4, 35.82], [-2.92, -6.79, 34.02], [-4.1, -8.4, 32.21], [-6.09, -7.91, 57.27], [-7.29, -9.51, 55.47], [-6.09, -7.91, 53.66], [-7.27, -9.57, 50.16], [-6.07, -7.96, 48.35], [-7.26, -9.57, 46.54], [-6.07, -7.96, 42.95], [-7.27, -9.56, 41.14], [-6.07, -7.96, 39.33], [-7.28, -9.58, 35.81], [-6.08, -7.98, 34.0], [-7.28, -9.59, 32.19], [-5.64, -4.37, 57.27], [-6.84, -5.97, 55.47], [-5.64, -4.37, 53.66], [-6.81, -6.03, 50.16], [-5.62, -4.42, 48.35], [-6.81, -6.03, 46.54], [-5.61, -4.42, 42.95], [-6.81, -6.02, 41.14], [-5.61, -4.42, 39.33], [-6.82, -6.05, 35.82], [-5.62, -4.44, 34.02], [-6.83, -6.04, 32.22], [-8.81, -5.55, 57.27], [-10.01, -7.15, 55.47], [-8.81, -5.55, 53.66], [-9.98, -7.21, 50.16], [-8.78, -5.6, 48.35], [-9.98, -7.21, 46.54], [-8.78, -5.6, 42.95], [-9.98, -7.2, 41.14], [-8.78, -5.6, 39.33], [-10.0, -7.22, 35.82], [-8.79, -5.61, 34.03], [-9.99, -7.2, 32.23]], "largest_force_eV_per_A": 0.077}, "notes_on_the_results": {"warnings": ["The comparison with measurements had no search of the whole zone, and took every spin–orbit shift from r²SCAN, so it doesn't test how the edges of PbCl₂ are found here."]}, "run_times": ["structure search with the learned potential PET-MAD and D3 (216 atoms): 405 s on 16 vCPUs (AMD EPYC).", "r²SCAN+rVV10 potentials and edges of a bulk crystal in our DFT code, 2 runs (6 to 12 atoms): 4 to 6 s each on 16 vCPUs (AMD EPYC).", "HSE06 band edges of a bulk crystal in our DFT code, 2 runs (6 to 12 atoms): 9 to 31 s each on 16 vCPUs (AMD EPYC, Intel Xeon).", "r²SCAN+rVV10 relaxation of a slab in our DFT code, 3 runs (96 to 216 atoms): 43 to 888 s each on 16 vCPUs (Intel Xeon).", "r²SCAN+rVV10 single point of a slab in our DFT code (216 atoms): 691 s on 60 vCPUs (Intel Xeon).", "r²SCAN+rVV10 single point of a slab in our DFT code, 2 runs (96 to 120 atoms): 37 to 93 s each on 16 vCPUs (Intel Xeon).", "HSE06 band edges of PbCl₂, at listed points and over the zone, in our DFT code (12 atoms): 16 s on 16 vCPUs (AMD EPYC).", "HSE06 band edges of PbCl₂ over the zone, without and with spin–orbit coupling, each started from r²SCAN, in our DFT code (12 atoms): 79 s on 16 vCPUs (Intel Xeon).", "HSE06 band edges of MoTe₂, at listed points and over the zone, in our DFT code (6 atoms): 16 s on 16 vCPUs (AMD EPYC)."]}